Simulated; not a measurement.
{"material": "I4/mcm Ir₃Si(101) on C2/c LiTa₃O₈(010)", "family": "metals on semiconductors and insulators", "design": {"substrate": "LiTa3O8", "film": "Ir3Si", "fit": 1}, "method": "One abrupt interface between two stoichiometric slabs in vacuum, at 0 K, with the film strained to the substrate. Indices are on the axes of each space group's standard setting. Each crystal was relaxed beforehand in r²SCAN+rVV10 in VASP. The learned potential PET-MAD ranked its faces and endings, and with D3 chose the arrangement, and but for magnetic metals and some other magnets set the film's thinning and inner displacements and each slab's far face, which DFT holds as they are. r²SCAN+rVV10 in our DFT code (PAW, 480 eV, dipole correction) relaxed up to 6 Å on each side of the interface, and the same atoms of each slab alone, for up to three pairs of endings. The values are those of the pair with the highest work of separation less the cost of its two cuts, which is the potential's less what the bare slabs gain in DFT. Band edges are those of the unstrained bulk crystals in HSE06, plus any spin–orbit shift from r²SCAN in VASP, lined up by the atoms' potentials in each slab's middle, and followed to the interface along any field there.", "check_against_measurements": {"summary": "The barriers were compared with published measurements on 249 pairs, whatever face was measured and with a pair's two barriers related by its measured gap, and were 0.45 eV off for electrons and 0.53 for holes (root mean square), with the largest misses on wide gaps. Their differences between two substrates under one metal beat predicting none, though for electrons only narrowly without the gaps of over 5 eV, but those between two metals on one substrate didn't: they were 0.44 eV off against 0.38, though 70% of those measured at 0.2 eV or more had the right sign. The works were compared with those of 62 pairs, mostly from liquid drops on ceramics or glass and then raised by 28% (the median by which the solid metals' calculated surface energies exceed their liquids' measured surface tensions), and were 0.76 J/m² too high on average, most of all on nitrides, SiC and diamond, and their differences were worse than predicting none (1.04 against 0.54 J/m²). The dipole is unchecked. Where two metals' barriers were calculated to differ by 0.65 eV or more, the measured difference was typically a third of that, so a ranking of metals is the calculation's, and may not hold in real contacts. The 25 electron barriers that were calculated at 0.6 eV or less, with 1.5 eV or more for holes, were 0.5 eV too low on average. About a fifth of the library was added after this comparison: most of its magnets, ordered alloys and semimetals, every crystal of over 24 atoms, and those with Pr, Nd or a noble gas. Eleven electron barriers with those metals, seven of them Cr's, were then 0.77 eV off, or 0.43 without Cr on BN, which was 2.2 eV too low. Three more were stopped unfinished.", "properties": {"electron barrier": {"bar": "missed, with an error in a change of substrate of 0.63 eV, against a bar of 0.40 and 1.31 for predicting no change", "least_change_taken_as_resolved": "0.65 eV"}, "hole barrier": {"bar": "missed, with an error in a change of substrate of 0.80 eV, against a bar of 0.40 and 1.71 for predicting no change", "least_change_taken_as_resolved": "0.8 eV"}}, "failed": {"a barrier's change between two metals on one substrate": "an error of 0.44 eV, against a bar of 0.40 and 0.38 for predicting no change", "work of separation": "an error in a change of 1.04 J/m², against a bar of 0.45 and 0.54 for predicting no change"}}, "known_limit": "Against measurements of liquid metals on crystals with a gap, this method's works of separation did worse than predicting no change. They are those of ideal, clean faces, and can be many times the measured ones, above all on diamond, SiC and nitrides.", "warnings": ["Nothing tests how far the two crystals would react in time, or whether this interface could be grown. Other faces, endings or oxygen contents can give very different values."], "substrate": {"formula": "LiTa3O8", "space_group": "C2/c", "lattice_lengths_A": [9.385, 11.5, 5.027], "face": "(010)", "cells_in_the_ending": 1, "outer_planes_before_relaxing": "O₄, LiTa at 0.4 Å, Ta₂O₂ at 1.4 Å, O₂ at 1.7 Å", "on_the_relaxed_bare_face": "each element's outermost atom lies at a depth of 0.0 Å for O, 0.4 Å for Li and 0.9 Å for Ta", "hse06_gap_eV": 4.91, "r2scan_rvv10_gap_without_spin_orbit_coupling_eV": 3.9, "spin_orbit_coupling_included": true, "bare_ionisation_energy_eV": 8.93, "bare_electron_affinity_eV": 4.03}, "film": {"formula": "Ir3Si", "space_group": "I4/mcm", "lattice_lengths_A": [5.228, 5.228, 7.962], "face": "(101)", "cells_in_the_ending": 1, "outer_planes_before_relaxing": "Ir₂Si, Ir at 0.6 Å, Ir₂Si at 2.4 Å, Ir at 2.8 Å", "on_the_relaxed_bare_face": "each element's outermost atom lies at a depth of 0.0 Å for Ir and 0.1 Å for Si", "note": "The lattice lengths are the unstrained crystal's, and the bare levels the strained film's.", "bare_work_function_eV": 5.23}, "fit": "2 cells of Ir₃Si(101) on 1 of LiTa₃O₈(010), with [010] along [001], in 47.2 Å² and 144 atoms; the film is strained by −1.3% and −4.0% in the plane and +2.8% along its normal", "values": {"electron_barrier_eV": 1.33, "hole_barrier_eV": 3.58, "work_of_separation_J_per_m2": 1.63, "shortest_distance_across_A": 1.75, "interface_dipole_eV": -0.13}, "standard_errors": {}, "definitions": {"electron_barrier_eV": "The substrate's conduction edge less the Fermi level.", "hole_barrier_eV": "The Fermi level less the substrate's valence edge.", "work_of_separation_J_per_m2": "The energy to part the interface into two relaxed slabs, with the film still strained.", "shortest_distance_across_A": "The shortest distance between an atom of the substrate and one of the film.", "interface_dipole_eV": "How far joining raises the film's levels against the substrate's, from where a common vacuum level puts them."}, "search": ["the learned potential PET-MAD, with D3's dispersion, relaxed 32 placings, and has a work of separation of 1.73 J/m² for this one", "LiTa₃O₈ ends, before relaxing and in one cell of its face, in O₄, LiTa at 0.4 Å, Ta₂O₂ at 1.4 Å, O₂ at 1.7 Å", "Ir₃Si ends, before relaxing and in one cell of its face, in Ir₂Si, Ir at 0.6 Å, Ir₂Si at 2.4 Å, Ir at 2.8 Å"], "other_endings": [], "bonding": "shortest distance across 1.75 Å (Si–O, the film's atom first); contacts within 1.17 times their covalent radii and 0.7 Å of both atoms' shortest: Si–O 2.1 per nm² at 1.75 Å, Ir–O 4.2 per nm² at 2.07–2.14 Å, Ir–Ta 4.2 per nm² at 2.63–2.83 Å", "structure": {"cell_A": [[5.027, 0.0, 0.0], [-0.126, 9.384, 0.0], [0.0, 0.0, 50.4]], "symbols": "O O O O Ta Li Ta Ta O O O O O O O O Ta Ta Li Ta O O O O O O O O Ta Li Ta Ta O O O O O O O O Ta Ta Li Ta O O O O O O O O Ta Li Ta Ta O O O O O O O O Ta Ta Li Ta O O O O O O O O Ta Li Ta Ta O O O O O O O O Ta Ta Li Ta O O O O Ir Ir Si Ir Ir Ir Si Ir Ir Ir Si Ir Ir Ir Si Ir Ir Ir Si Ir Ir Ir Si Ir Ir Ir Si Ir Ir Ir Si Ir Ir Ir Si Ir Ir Ir Si Ir Ir Ir Si Ir Ir Ir Si Ir", "substrate_atoms": 96, "positions_from_the_learned_potential_A": [[0.41, 5.91, 7.58], [1.97, 3.48, 7.59], [2.35, 8.29, 7.67], [0.04, 1.09, 7.68], [3.64, 9.38, 8.46], [3.71, 4.69, 8.02], [1.27, 6.87, 8.76], [1.11, 2.51, 8.76], [4.74, 8.11, 9.26], [2.67, 1.28, 9.26], [2.91, 6.03, 9.25], [4.5, 3.36, 9.25], [1.99, 3.36, 10.41], [0.4, 6.02, 10.4], [0.17, 1.16, 10.52], [2.22, 8.23, 10.51], [3.63, 2.51, 10.85], [3.79, 6.87, 10.84], [1.2, 4.69, 11.64], [1.13, 9.38, 11.72], [2.81, 1.16, 11.95], [4.6, 8.22, 11.95], [4.47, 3.63, 12.08], [2.95, 5.76, 12.08], [0.49, 1.09, 13.29], [1.89, 8.29, 13.29], [2.08, 3.6, 13.5], [0.3, 5.79, 13.5], [3.71, 4.69, 13.61], [3.77, 0.0, 13.73], [1.21, 2.25, 14.56], [1.18, 7.13, 14.56], [4.57, 3.44, 14.85], [2.84, 5.94, 14.85], [2.83, 1.35, 14.98], [4.58, 8.03, 14.98], [2.07, 8.03, 16.13], [0.32, 1.35, 16.13], [0.33, 5.94, 16.27], [2.06, 3.44, 16.27], [3.69, 7.13, 16.55], [3.72, 2.25, 16.55], [1.26, 0.0, 17.38], [1.19, 4.69, 17.51], [2.82, 5.79, 17.62], [4.6, 3.6, 17.62], [4.41, 8.29, 17.83], [3.01, 1.09, 17.83], [0.43, 5.79, 19.04], [1.96, 3.6, 19.04], [2.02, 8.29, 19.25], [0.37, 1.1, 19.25], [3.77, 0.0, 19.36], [3.71, 4.69, 19.48], [1.15, 6.95, 20.31], [1.24, 2.44, 20.31], [4.51, 8.14, 20.6], [2.91, 1.25, 20.6], [2.77, 6.04, 20.73], [4.65, 3.34, 20.73], [2.13, 3.34, 21.88], [0.25, 6.04, 21.88], [0.39, 1.25, 22.02], [1.99, 8.14, 22.02], [3.75, 2.44, 22.3], [3.66, 6.95, 22.3], [1.19, 4.69, 23.13], [1.26, 0.0, 23.26], [2.88, 1.1, 23.37], [4.53, 8.29, 23.37], [4.47, 3.6, 23.58], [2.94, 5.79, 23.58], [0.46, 1.1, 24.78], [1.91, 8.29, 24.8], [2.08, 3.61, 25.02], [0.31, 5.79, 25.03], [3.71, 4.7, 25.1], [3.65, 9.37, 25.12], [1.15, 2.28, 26.03], [1.24, 7.12, 26.06], [4.54, 3.43, 26.37], [2.86, 5.94, 26.34], [2.77, 1.32, 26.42], [4.64, 8.04, 26.51], [2.1, 8.04, 27.63], [0.29, 1.29, 27.57], [0.34, 5.92, 27.86], [2.01, 3.38, 27.86], [3.78, 7.24, 28.08], [3.65, 2.1, 27.98], [1.11, 9.38, 28.65], [1.31, 4.75, 29.05], [2.85, 5.83, 29.05], [4.56, 3.43, 29.16], [4.54, 8.28, 29.38], [2.89, 1.03, 29.25], [3.47, 3.87, 42.82], [4.39, 1.21, 42.65], [2.04, 1.27, 42.8], [0.95, 3.36, 42.43], [2.85, 2.3, 40.72], [4.41, 4.47, 40.37], [1.84, 4.46, 40.49], [0.34, 1.92, 40.19], [3.49, 0.93, 38.49], [1.87, 3.09, 38.24], [4.42, 3.1, 38.26], [0.97, 0.57, 37.91], [0.28, 4.16, 36.29], [4.4, 1.64, 35.97], [1.87, 1.64, 35.97], [2.78, 3.8, 35.71], [0.91, 2.81, 34.05], [4.31, 4.96, 33.84], [1.87, 4.94, 33.62], [3.44, 2.4, 33.47], [0.33, 1.5, 31.78], [2.01, 3.58, 31.51], [4.32, 3.51, 30.87], [2.84, 0.99, 31.28], [0.89, 8.56, 42.82], [1.81, 5.9, 42.65], [4.49, 5.96, 42.8], [3.4, 8.05, 42.43], [0.27, 6.99, 40.72], [1.83, 9.16, 40.37], [4.29, 9.15, 40.49], [2.79, 6.62, 40.19], [0.92, 5.62, 38.49], [4.32, 7.78, 38.24], [1.84, 7.8, 38.26], [3.42, 5.26, 37.91], [2.73, 8.85, 36.29], [1.84, 6.34, 35.95], [4.3, 6.31, 35.92], [0.21, 8.49, 35.72], [3.39, 7.53, 33.98], [1.89, 0.29, 33.8], [4.49, 0.28, 33.67], [0.88, 7.12, 33.52], [2.84, 6.13, 31.75], [4.46, 8.24, 31.47], [1.79, 8.27, 31.62], [0.31, 5.59, 31.36]], "relaxed_positions_A": [[0.41, 5.91, 7.58], [1.97, 3.48, 7.59], [2.35, 8.29, 7.67], [0.04, 1.09, 7.68], [3.64, 9.38, 8.46], [3.71, 4.69, 8.02], [1.27, 6.87, 8.76], [1.11, 2.51, 8.76], [4.74, 8.11, 9.26], [2.67, 1.28, 9.26], [2.91, 6.03, 9.25], [4.5, 3.36, 9.25], [1.99, 3.36, 10.41], [0.4, 6.02, 10.4], [0.17, 1.16, 10.52], [2.22, 8.23, 10.51], [3.63, 2.51, 10.85], [3.79, 6.87, 10.84], [1.2, 4.69, 11.64], [1.13, 9.38, 11.72], [2.81, 1.16, 11.95], [4.6, 8.22, 11.95], [4.47, 3.63, 12.08], [2.95, 5.76, 12.08], [0.49, 1.09, 13.29], [1.89, 8.29, 13.29], [2.08, 3.6, 13.5], [0.3, 5.79, 13.5], [3.71, 4.69, 13.61], [3.77, 0.0, 13.73], [1.21, 2.25, 14.56], [1.18, 7.13, 14.56], [4.57, 3.44, 14.85], [2.84, 5.94, 14.85], [2.83, 1.35, 14.98], [4.58, 8.03, 14.98], [2.07, 8.03, 16.13], [0.32, 1.35, 16.13], [0.33, 5.94, 16.27], [2.06, 3.44, 16.27], [3.69, 7.13, 16.55], [3.72, 2.25, 16.55], [1.26, 0.0, 17.38], [1.19, 4.69, 17.51], [2.82, 5.79, 17.62], [4.6, 3.6, 17.62], [4.41, 8.29, 17.83], [3.01, 1.09, 17.83], [0.43, 5.79, 19.04], [1.96, 3.6, 19.04], [2.02, 8.29, 19.25], [0.37, 1.1, 19.25], [3.77, 0.0, 19.36], [3.71, 4.69, 19.48], [1.15, 6.95, 20.31], [1.24, 2.44, 20.31], [4.51, 8.14, 20.6], [2.91, 1.25, 20.6], [2.77, 6.04, 20.73], [4.65, 3.34, 20.73], [2.13, 3.34, 21.88], [0.25, 6.04, 21.88], [0.39, 1.25, 22.02], [1.99, 8.14, 22.02], [3.75, 2.44, 22.3], [3.66, 6.95, 22.3], [1.19, 4.69, 23.13], [1.26, 0.0, 23.26], [2.88, 1.1, 23.37], [4.53, 8.29, 23.37], [4.47, 3.6, 23.58], [2.94, 5.79, 23.58], [0.47, 1.11, 24.77], [1.89, 8.29, 24.79], [2.07, 3.61, 25.01], [0.3, 5.79, 25.04], [3.7, 4.7, 25.12], [3.65, 9.37, 25.17], [1.15, 2.27, 26.05], [1.22, 7.12, 26.08], [4.54, 3.44, 26.37], [2.84, 5.93, 26.34], [2.78, 1.32, 26.41], [4.62, 8.03, 26.51], [2.1, 8.03, 27.65], [0.28, 1.29, 27.57], [0.33, 5.93, 27.85], [2.0, 3.38, 27.84], [3.77, 7.22, 28.11], [3.64, 2.12, 27.99], [1.09, 9.38, 28.67], [1.28, 4.74, 29.06], [2.81, 5.83, 29.07], [4.56, 3.42, 29.19], [4.52, 8.29, 29.38], [2.87, 1.04, 29.23], [3.55, 3.88, 42.85], [4.48, 1.23, 42.68], [2.13, 1.28, 42.83], [1.04, 3.38, 42.46], [2.93, 2.31, 40.76], [4.49, 4.48, 40.41], [1.92, 4.47, 40.52], [0.43, 1.94, 40.22], [3.58, 0.94, 38.52], [1.96, 3.1, 38.28], [4.51, 3.12, 38.3], [1.06, 0.58, 37.95], [0.36, 4.17, 36.33], [4.48, 1.65, 35.99], [1.95, 1.64, 35.99], [2.87, 3.81, 35.72], [1.0, 2.77, 34.05], [4.44, 4.9, 33.79], [1.98, 4.91, 33.72], [3.55, 2.38, 33.46], [0.38, 1.5, 31.76], [2.03, 3.6, 31.54], [4.33, 3.5, 30.92], [2.88, 1.02, 31.29], [0.98, 8.57, 42.85], [1.9, 5.92, 42.68], [4.58, 5.98, 42.83], [3.49, 8.07, 42.46], [0.36, 7.0, 40.76], [1.92, 9.17, 40.41], [4.37, 9.16, 40.52], [2.88, 6.63, 40.22], [1.0, 5.63, 38.52], [4.41, 7.79, 38.28], [1.93, 7.81, 38.3], [3.51, 5.28, 37.95], [2.81, 8.87, 36.33], [1.92, 6.35, 36.0], [4.38, 6.3, 35.9], [0.28, 8.49, 35.74], [3.5, 7.51, 33.99], [2.01, 0.25, 33.81], [4.62, 0.26, 33.7], [0.99, 7.07, 33.55], [2.88, 6.12, 31.8], [4.47, 8.25, 31.51], [1.83, 8.29, 31.66], [0.31, 5.62, 31.34]], "largest_force_eV_per_A": 0.027}, "run_times": ["structure search with the learned potential PET-MAD and D3 (144 atoms): 264 s on 16 vCPUs (AMD EPYC).", "r²SCAN+rVV10 potentials and edges of a bulk crystal in our DFT code (24 atoms): 10 s on 16 vCPUs (AMD EPYC).", "HSE06 band edges of a bulk crystal in our DFT code (24 atoms): 12 s on 60 vCPUs (AMD EPYC).", "r²SCAN+rVV10 relaxation of a slab in our DFT code, 3 runs (48 to 144 atoms): 82 to 888 s each on 16 vCPUs (Intel Xeon).", "r²SCAN+rVV10 single point of a slab in our DFT code, 3 runs (48 to 144 atoms): 66 to 309 s each on 16 vCPUs (Intel Xeon)."]}